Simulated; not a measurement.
{"title": "Electromigration barriers: the Al antisite with a vacancy in Al3Zr", "crystal": {"formula": "Al3Zr", "structure": "D023", "space group": "I4/mmm (139)", "r²SCAN conventional cell's edges in Å, and its angles": [4.002, 4.002, 17.224, 90.0, 90.0, 90.0]}, "method": "Plane-wave PAW DFT in our DFT code, in a periodic cell of 200 sites, at the perfect crystal's lattice at 0 K, with no spin–orbit coupling or zero-point energy. The learned potential PET-MAD proposed the starting structures, and gives none of the values. Structures and vibrations are r²SCAN's, without spin, with 0.25 eV of Gaussian smearing and k-points about 0.24 Å⁻¹ apart. Energies are single points on an interpolated mesh that is three times as fine, extrapolated from 0.15 eV of smearing to none, each with a search for lower electronic and magnetic states at 0.36 Å⁻¹. PBEsol and RPBE take those structures, scaled to their own volumes of the crystal. The smooth cutoff's middle is 360 eV in r²SCAN and 360 eV in the others. Each energy is corrected to zero pressure, by r²SCAN's stress and bulk modulus. In our usual cell, of 128 sites, the defect came too near its own image, so the whole search was repeated in this wider one. The runs below include every cell's, and our tests of size began from the usual cells. The chemical potentials, and the isolated defects of its binding energy, come from a bulk cell of 128 sites. The vibrations of form 2, form 4, form 3, the saddle of hop 11, the saddle of hop 14 and the saddle of hop 31 were run separately, in 109 minutes on an H100, and aren't among its listed runs.", "lab_check": "This method missed its lab check. The main method differed from the measured values of 12 energies of vacancies' formation and migration by 12% on average; 5 elements' activation energies of self-diffusion by 3% on average; 5 elements' diffusion coefficients at high temperatures by a factor of 6.9 on average (all too low); 7 tracers' activation energies in compounds by 27% on average (5 too high); and 4 tracers' diffusion coefficients in compounds by a factor of 110 on average (all too low). Those are in Al, Co, Cu, Mo, MoSi2, Ni2Si, Ni3Al, NiAl, TiAl and W, and we found no firm value for Ru, Rh or Ir. Only the compounds' tracers were outside our limits. Compounds were taken as exactly stoichiometric, though a slight excess of one element can move their energies by more than these misses.", "our_tests": "In r²SCAN, in five or six crystals of high symmetry, cells of over twice the size moved 24 single defects' formation energies by 2% on average (0.13 eV at most), and 10 vacancies' barriers by 2% (0.08 eV). One of those cells' 9 searches for an interstitial missed its lowest form, by 0.2 eV. Denser k-points moved such energies by under 1% on average, and prefactors by up to threefold. A second search, on another potential, repeated 20 of 20 defects' barriers, and VASP's single points differed on 13 by under 1% on average (0.04 eV at most). A search can still miss a lower form or route. ", "about": "As this defect travels it carries 1 Al atom with it and 2 Zr atoms the other way. A migration barrier is the highest saddle of the lowest route found on which the defect advances without end, over the lowest form that has the same atoms, which needn't lie on that route. How much it carries depends on its number too, so the activation energy adds its formation energy, with atoms taken from or given to the bulk. That is an effective energy at 300 °C, with the chemical potentials that the bulk's single defects set at the exact composition. Rates are from classical harmonic transition-state theory, with the forms in equilibrium with each other, and are poor for barriers under about 0.15 eV. All methods use r²SCAN's vibrations of all the free atoms, in which any mode under 1.0 THz counts as that, but for a saddle's unstable one. Diffusion is that of a walk on the listed hops. A hop with no prefactor of its own takes that of r²SCAN's limiting one, and a form with no vibrations of its own takes the entropy of r²SCAN's lowest. The walk's count of parallel paths can be threefold off. The temperatures stand for a working chip, an accelerated test and the hottest step in making its wiring, at zero pressure. The current's force isn't calculated here. Lengths are in Å, volumes in Å³, charges in e and moments in μB. Bader charges are rough, and are left out where the program found their basins unstable.", "search": {"about": "The potential tried hops of near atoms of either element into an empty site, and of two in a chain where one alone fell back. The defect had to stay within about 5 Å across, with at most three further misplaced atoms or empty sites. It sought no saddle over 7 eV. r²SCAN screened the likely hops by single points, and refined the lowest routes by climbing-image elastic bands.", "on the potential": {"forms": 187, "elastic bands": 881}, "in r²SCAN": {"single points": 79, "relaxations": 37, "elastic bands": 37}}, "effective formation energy of its lowest form, eV": {"r²SCAN": 3.63, "PBEsol": 3.38, "RPBE": 3.18, "spread": "0.45 eV, or 13% of their mean size"}, "binding energy of form 1 against its parts far apart (Zr vacancy and Al on Zr's site), in eV, positive if bound": {"r²SCAN": 0.08, "PBEsol": 0.08, "RPBE": 0.09}, "supercell": [[-10.004, 10.004, -8.6122], [-10.004, 10.004, 8.6122], [10.004, 10.004, -8.6122]], "perfect crystal, in r²SCAN": {"Al": {"mean Bader charge": -0.28, "mean Bader volume": 17.47}, "Zr": {"mean Bader charge": 0.82}}, "forms, with energies over each method's lowest": [{"form": 1, "energy, eV": {"r²SCAN": 0.0, "PBEsol": 0.0, "RPBE": 0.0}, "in r²SCAN": {"parts": [{"part": "Zr vacancy", "neighbours": {"Al": "1 at 2.67, 3 at 2.69, 2 at 2.78, 2 at 2.80, 2 at 3.01, 2 at 3.03"}, "neighbours in the perfect cell": {"Al": "4 at 2.83, 4 at 2.86, 4 at 3.02"}, "neighbours' mean Bader charges": {"Al": -0.21}}, {"part": "Al on Zr's site", "neighbours": {"Al": "3 at 2.78, 1 at 2.80, 2 at 2.85, 2 at 2.87, 4 at 2.95"}, "Bader charge": 0.05, "Bader volume": 16.4}], "the parts' distances from each other, from an antisite's lattice site": [5.33], "structure": {"elements, in order": "Al151Zr48", "positions": [[-8.0749, 9.999, -8.5556], [0.0037, 1.9238, 0.0657], [-7.9662, 9.9951, -4.3154], [-12.0172, 14.0285, -4.2942], [-10.1173, 10.1172, -2.1749], [-10.016, 10.016, 2.1439], [-1.9833, 3.9821, 0.0208], [-3.9988, 6.0012, 0.005], [-10.0031, 12.0308, -4.296], [-14.0172, 16.0064, -4.2969], [-13.9036, 13.9036, -2.1366], [-13.9943, 13.9942, 2.155], [-8.0171, 13.9879, -8.5988], [0.0048, 5.9995, -0.0007], [-8.0019, 14.0157, -4.3064], [-9.998, 15.9992, -4.2929], [-10.1108, 13.9112, -2.1514], [-10.0162, 13.9937, 2.1525], [-6.009, 8.0081, -0.0126], [-8.0255, 10.0208, -0.024], [-6.0069, 8.0081, 4.3025], [-8.0014, 10.0051, 4.2961], [-8.01, 8.01, 6.4639], [-8.0268, 8.0268, -6.4769], [-4.0054, 9.9985, -8.6176], [-6.0218, 11.9874, -8.6018], [-4.0029, 10.0027, -4.3026], [-6.0035, 12.0139, -4.3189], [-6.0027, 10.0027, -2.1823], [-6.0068, 10.0065, 2.1595], [-1.999, 8.0024, -0.0003], [-4.0042, 10.0058, -0.0024], [-12.0082, 18.0046, -4.3116], [-14.0103, 20.0083, -4.3077], [-14.0108, 18.0028, -2.1706], [-3.9977, 7.994, -6.4474], [-0.0016, 9.9993, -8.6127], [-2.0036, 12.0034, -8.6143], [-0.0006, 10.003, -4.3098], [-1.9992, 12.008, -4.3061], [-1.9995, 10.005, -2.1696], [-12.005, 20.0086, -6.4448], [-7.9958, 18.0123, -8.6179], [0.0047, 10.0056, -0.0005], [-8.0005, 18.0091, -4.3102], [-10.003, 20.0086, -4.3098], [-10.0039, 18.0011, -2.1739], [-0.0026, 8.0003, -6.4478], [4.0044, 9.9993, -8.6128], [2.0015, 12.003, -8.6124], [4.0087, 9.9981, -4.2929], [2.0034, 12.0082, -4.3116], [2.0069, 10.0039, -2.1738], [-8.0003, 20.0106, -6.4479], [8.0802, 10.0003, -8.5466], [6.0218, 11.9873, -8.5913], [-2.0269, 20.0072, -12.9079], [-4.0245, 22.0214, -12.9064], [-3.9071, 20.1149, -10.7638], [-3.9898, 20.0202, -6.4592], [-10.0658, 12.0097, -0.048], [-12.0086, 13.9508, -0.0364], [-10.0003, 12.0072, 4.3021], [-12.0004, 14.0051, 4.3123], [-11.9907, 11.9907, 6.4694], [-11.9658, 11.9659, -6.3962], [-6.0085, 12.0064, -0.005], [-8.0262, 13.9918, -0.0148], [-6.0094, 12.0003, 4.3018], [-8.0086, 13.9996, 4.3063], [-8.0168, 11.9915, 6.4625], [-8.0424, 11.9643, -6.4381], [-4.0053, 14.0035, -8.6116], [-6.0025, 16.0107, -8.6162], [-3.997, 14.0121, -4.3061], [-5.9979, 16.0117, -4.3081], [-6.0049, 14.0119, -2.1671], [-6.0057, 14.0042, 2.166], [-1.9994, 12.0076, -0.0021], [-3.9995, 14.0093, 0.0006], [-12.008, 22.0072, -4.3061], [-14.0121, 24.005, -4.3061], [-14.009, 22.0043, -2.1686], [-4.0006, 12.0105, -6.4432], [-0.0018, 14.0082, -8.6146], [-2.0025, 16.0125, -8.6171], [-0.0003, 14.0103, -4.3077], [-1.9963, 16.0134, -4.3103], [-1.9963, 14.009, -2.1686], [-12.0105, 24.0087, -6.4433], [-7.9981, 22.0115, -8.6095], [0.0055, 14.0095, -0.0053], [-7.9982, 22.0067, -4.3094], [-10.0027, 24.011, -4.3026], [-10.005, 22.0076, -2.1696], [-0.0006, 12.005, -6.4448], [4.0027, 14.0028, -8.6071], [1.9958, 16.013, -8.6248], [4.0015, 14.0172, -4.2969], [1.9959, 16.0109, -4.3097], [2.0052, 14.0108, -2.1705], [-7.9941, 24.0058, -6.4474], [-13.9936, 15.9905, -0.0069], [-16.0177, 18.0134, 0.004], [-3.9941, 5.9963, -4.3038], [-5.9973, 7.9911, -4.3179], [-6.0035, 6.0034, -2.1636], [-6.0054, 6.0053, 2.1609], [-10.0211, 15.9849, -0.0093], [-12.0074, 18.0021, 0.0027], [-0.0003, 5.9987, -4.3042], [-1.9986, 7.9981, -4.3094], [-1.9967, 5.9985, -2.164], [-12.0112, 16.0089, -6.4143], [-6.0067, 16.0065, -0.004], [-8.0084, 17.9998, -0.0057], [3.9963, 5.9978, -4.3081], [1.999, 8.0005, -4.3101], [2.0042, 6.0051, -2.1658], [-7.9948, 16.0102, -6.4532], [-3.9879, 18.0304, -8.6269], [-5.9808, 20.0252, -8.6214], [-3.9957, 18.0126, -4.3058], [-5.9989, 20.0083, -4.3041], [-6.0051, 18.0039, -2.1658], [3.9978, 7.9948, -6.4532], [-1.9834, 16.0258, 0.0104], [-3.9839, 18.0211, 0.0134], [-2.01, 16.0075, -12.9309], [-4.0118, 18.0059, -12.9186], [-4.0079, 16.0089, -10.7791], [-4.0002, 16.0097, -6.4463], [-0.0168, 18.0295, -8.6362], [-2.0058, 20.0698, -8.6601], [-0.0012, 18.0054, -4.3161], [-2.0032, 20.0044, -4.31], [-1.9875, 18.0208, -2.1496], [-1.9607, 18.0463, -15.0502], [-8.0094, 26.0218, -8.6081], [0.0049, 18.0789, 0.0566], [2.0128, 16.0013, -12.9301], [0.0089, 17.9703, -12.9274], [0.0012, 16.0067, -10.7945], [-0.0026, 16.0108, -6.4527], [-3.9469, 22.0126, -8.6486], [-5.9864, 23.9976, -8.6191], [-4.0011, 22.0045, -4.2998], [-5.9964, 24.0022, -4.3038], [-5.9986, 22.0047, -2.1639], [3.999, 12.0111, -6.4142], [-9.989, 9.9885, -6.3164], [-10.0033, 10.0032, 6.5366], [-3.9996, 3.9995, 2.05], [-3.9879, 3.9879, -2.0182], [0.0016, 4.0025, -2.039], [-8.0169, 8.0168, 2.0173], [-8.0183, 8.0183, -2.0627], [-5.9795, 9.9994, -6.5676], [-16.0055, 20.0075, -2.0504], [-4.0066, 8.0092, 2.0338], [-3.995, 8.0, -2.0384], [-2.0064, 10.004, -6.5722], [-12.0063, 20.0022, -2.0427], [-10.0008, 18.0069, -6.5766], [0.0005, 8.0036, -2.0418], [2.001, 10.0007, -6.5765], [-8.0036, 20.0075, -2.0418], [5.9846, 10.0051, -6.554], [-4.0026, 20.0064, -2.039], [-12.0041, 12.0041, 2.0533], [-10.0051, 14.0234, -6.5541], [-8.0038, 12.0035, 2.0337], [-8.0093, 12.0055, -2.0642], [-5.9996, 14.0073, -6.576], [-6.0147, 13.9913, -10.6427], [-4.004, 12.0047, 2.0371], [-4.0014, 12.0096, -2.0383], [-2.0007, 14.008, -6.575], [-2.0057, 14.0054, -10.6505], [-10.004, 22.0144, -6.5722], [0.0058, 12.0063, -2.0426], [1.9948, 14.0106, -6.5783], [2.004, 13.999, -10.6506], [-15.9928, 15.9928, 2.0329], [-16.005, 16.0049, -2.0344], [-12.0039, 16.007, 2.0486], [-12.0098, 16.0101, -2.0422], [-8.0161, 15.9931, 2.0309], [-8.014, 15.9975, -2.0415], [-5.9891, 18.0201, -6.5813], [-5.9934, 18.0181, -10.6537], [-4.0033, 16.0036, 2.0363], [-3.9873, 16.0188, -2.0304], [-1.9995, 18.0079, -6.5784], [-2.0017, 18.0133, -10.6763], [-9.9995, 25.9876, -6.5675], [0.0005, 16.0055, -2.0504], [-6.0031, 22.008, -6.5636], [-6.0061, 22.0139, -10.6544]]}}}, {"form": 2, "energy, eV": {"r²SCAN": 0.08, "PBEsol": 0.08, "RPBE": 0.08}, "in r²SCAN": {"parts": ["Zr vacancy", "Al on Zr's site"], "the parts' distances from each other, from an antisite's lattice site": [5.66], "its vibrations' entropy over form 1's, with thermal expansion, in k": 0.3, "its share of these defects at 300 °C": 0.15}}, {"form": 3, "energy, eV": {"r²SCAN": 0.1, "PBEsol": 0.1, "RPBE": 0.11}, "in r²SCAN": {"parts": ["Zr vacancy", "Al on Zr's site"], "the parts' distances from each other, from an antisite's lattice site": [5.72], "its vibrations' entropy over form 1's, with thermal expansion, in k": 0.3, "its share of these defects at 300 °C": 0.13}}, {"form": 4, "energy, eV": {"r²SCAN": 0.12, "PBEsol": 0.14, "RPBE": 0.15}, "in r²SCAN": {"parts": ["Zr vacancy", "Al on Zr's site"], "the parts' distances from each other, from an antisite's lattice site": [4.0], "its vibrations' entropy over form 1's, with thermal expansion, in k": 0.0, "its share of these defects at 300 °C": 0.06}}, {"form": 5, "energy, eV": {"r²SCAN": 1.34, "PBEsol": 1.27, "RPBE": 1.24}, "in r²SCAN": {"parts": [{"part": "Al vacancy", "site's multiplicity and symmetry": "4, 4mm"}, "Al on Zr's site", "Al on Zr's site"], "the parts' distances from each other, from an antisite's lattice site": [2.83, 2.83, 4.0]}}, {"form": 6, "energy, eV": {"r²SCAN": 1.61, "PBEsol": 1.59, "RPBE": 1.53}, "in r²SCAN": {"parts": ["Zr vacancy", "Al on Zr's site", "Al on Zr's site", {"part": "Zr on Al's site", "site's multiplicity and symmetry": "4, 4mm"}], "the parts' distances from each other, from an antisite's lattice site": [4.0, 5.66, 2.83, 4.0, 2.83, 2.83]}}, {"form": 7, "energy, eV": {"r²SCAN": 1.69, "PBEsol": 1.63, "RPBE": 1.52}, "in r²SCAN": {"parts": ["Zr vacancy", "Al on Zr's site", "Al on Zr's site", {"part": "Zr on Al's site", "site's multiplicity and symmetry": "4, 4mm"}], "the parts' distances from each other, from an antisite's lattice site": [5.33, 5.33, 4.41, 4.0, 2.83, 2.83]}}, {"form": 8, "energy, eV": {"r²SCAN": 1.71, "PBEsol": 1.67, "RPBE": 1.61}, "in r²SCAN": {"parts": ["Zr vacancy", "Al on Zr's site", "Al on Zr's site", {"part": "Zr on Al's site", "site's multiplicity and symmetry": "4, 4mm"}], "the parts' distances from each other, from an antisite's lattice site": [4.0, 4.0, 2.83, 5.66, 2.83, 2.83]}}, {"form": 9, "energy, eV": {"r²SCAN": 1.87, "PBEsol": 1.73, "RPBE": 1.67}, "in r²SCAN": {"parts": [{"part": "Al vacancy", "site's multiplicity and symmetry": "4, -4m2"}, "Al on Zr's site", "Al on Zr's site"], "the parts' distances from each other, from an antisite's lattice site": [3.02, 3.02, 4.0]}}, {"form": 10, "energy, eV": {"r²SCAN": 2.01, "PBEsol": 1.86, "RPBE": 1.83}, "in r²SCAN": {"parts": [{"part": "Al vacancy", "site's multiplicity and symmetry": "4, mmm."}, "Al on Zr's site", "Al on Zr's site"], "the parts' distances from each other, from an antisite's lattice site": [2.86, 2.86, 4.0]}}, {"form": 11, "energy, eV": {"r²SCAN": 2.02, "PBEsol": 1.84, "RPBE": 1.79}, "in r²SCAN": {"parts": [{"part": "Al vacancy", "site's multiplicity and symmetry": "4, -4m2"}, "Al on Zr's site", "Al on Zr's site"], "the parts' distances from each other, from an antisite's lattice site": [3.02, 3.02, 5.33]}}, {"form": 12, "energy, eV": {"r²SCAN": 2.06, "PBEsol": 1.94, "RPBE": 1.89}, "in r²SCAN": {"parts": [{"part": "Al vacancy", "site's multiplicity and symmetry": "4, mmm."}, "Al on Zr's site", "Al on Zr's site"], "the parts' distances from each other, from an antisite's lattice site": [2.86, 4.92, 4.0]}}, {"form": 13, "energy, eV": {"r²SCAN": 2.11, "PBEsol": 1.97, "RPBE": 1.92}, "in r²SCAN": {"parts": [{"part": "Al vacancy", "site's multiplicity and symmetry": "4, mmm."}, "Al on Zr's site", "Al on Zr's site"], "the parts' distances from each other, from an antisite's lattice site": [2.86, 4.92, 5.72]}}, {"form": 14, "energy, eV": {"r²SCAN": 2.18, "PBEsol": 2.05, "RPBE": 1.98}, "in r²SCAN": {"parts": [{"part": "Al vacancy", "site's multiplicity and symmetry": "4, -4m2"}, "Al on Zr's site", "Al on Zr's site"], "the parts' distances from each other, from an antisite's lattice site": [3.02, 5.01, 4.0]}}, {"form": 15, "energy, eV": {"r²SCAN": 2.26, "PBEsol": 2.09, "RPBE": 2.0}, "in r²SCAN": {"parts": [{"part": "Al vacancy", "site's multiplicity and symmetry": "4, -4m2"}, "Al on Zr's site", "Al on Zr's site"], "the parts' distances from each other, from an antisite's lattice site": [3.02, 5.01, 5.33]}}, {"form": 16, "energy, eV": {"r²SCAN": 2.28, "PBEsol": 2.16, "RPBE": 2.02}, "in r²SCAN": {"parts": ["Zr vacancy", "Al on Zr's site", "Al on Zr's site", {"part": "Zr on Al's site", "site's multiplicity and symmetry": "4, 4mm"}], "the parts' distances from each other, from an antisite's lattice site": [5.33, 4.0, 2.83, 5.33, 4.41, 2.83]}}, {"form": 17, "energy, eV": {"r²SCAN": 2.93, "PBEsol": 2.78, "RPBE": 2.62}, "in r²SCAN": {"parts": ["Zr vacancy", "Al on Zr's site", "Al on Zr's site", {"part": "Zr on Al's site", "site's multiplicity and symmetry": "4, -4m2"}], "the parts' distances from each other, from an antisite's lattice site": [5.33, 5.33, 3.02, 4.0, 3.02, 3.02]}}, {"form": 18, "energy, eV": {"r²SCAN": 3.0, "PBEsol": 2.82, "RPBE": 2.66}, "in r²SCAN": {"parts": ["Zr vacancy", "Al on Zr's site", "Al on Zr's site", {"part": "Zr on Al's site", "site's multiplicity and symmetry": "4, -4m2"}], "the parts' distances from each other, from an antisite's lattice site": [5.33, 4.0, 5.01, 5.33, 3.02, 3.02]}}, {"form": 19, "energy, eV": {"r²SCAN": 3.07, "PBEsol": 2.96, "RPBE": 2.84}, "in r²SCAN": {"parts": [{"part": "Al vacancy", "site's multiplicity and symmetry": "4, -4m2"}, "Al on Zr's site", "Al on Zr's site", "Al on Zr's site", {"part": "Zr on Al's site", "site's multiplicity and symmetry": "4, 4mm"}], "the parts' distances from each other, from an antisite's lattice site": [3.02, 5.01, 3.02, 2.93, 4.0, 4.0, 2.83, 5.66, 2.83, 2.83]}}, {"form": 20, "energy, eV": {"r²SCAN": 3.08, "PBEsol": 2.93, "RPBE": 2.75}, "in r²SCAN": {"parts": ["Zr vacancy", "Al on Zr's site", "Al on Zr's site", {"part": "Zr on Al's site", "site's multiplicity and symmetry": "4, -4m2"}], "the parts' distances from each other, from an antisite's lattice site": [5.33, 5.33, 3.02, 4.0, 3.02, 5.01]}}, {"form": 21, "energy, eV": {"r²SCAN": 3.14, "PBEsol": 2.97, "RPBE": 2.81}, "in r²SCAN": {"parts": ["Zr vacancy", "Al on Zr's site", "Al on Zr's site", {"part": "Zr on Al's site", "site's multiplicity and symmetry": "4, -4m2"}], "the parts' distances from each other, from an antisite's lattice site": [5.33, 4.0, 3.02, 5.33, 3.02, 3.02]}}, {"form": 22, "energy, eV": {"r²SCAN": 3.29, "PBEsol": 3.12, "RPBE": 2.95}, "in r²SCAN": {"parts": ["Zr vacancy", "Al on Zr's site", "Al on Zr's site", {"part": "Zr on Al's site", "site's multiplicity and symmetry": "4, -4m2"}], "the parts' distances from each other, from an antisite's lattice site": [5.33, 4.0, 3.02, 5.33, 3.02, 5.01]}}, {"form": 23, "energy, eV": {"r²SCAN": 3.38, "PBEsol": 3.18, "RPBE": 3.04}, "in r²SCAN": {"parts": ["Zr vacancy", "Al on Zr's site", "Al on Zr's site", {"part": "Zr on Al's site", "site's multiplicity and symmetry": "4, mmm."}], "the parts' distances from each other, from an antisite's lattice site": [5.72, 4.09, 2.86, 4.0, 2.86, 2.86]}}, {"form": 24, "energy, eV": {"r²SCAN": 3.59, "PBEsol": 3.44, "RPBE": 3.27}, "in r²SCAN": {"parts": ["Zr vacancy", "Al on Zr's site", "Al on Zr's site", {"part": "Zr on Al's site", "site's multiplicity and symmetry": "4, mmm."}], "the parts' distances from each other, from an antisite's lattice site": [4.09, 5.72, 2.86, 4.0, 2.86, 4.92]}}, {"form": 25, "energy, eV": {"r²SCAN": 3.74, "PBEsol": 3.54, "RPBE": 3.37}, "in r²SCAN": {"parts": ["Zr vacancy", "Al on Zr's site", "Al on Zr's site", {"part": "Zr on Al's site", "site's multiplicity and symmetry": "4, mmm."}], "the parts' distances from each other, from an antisite's lattice site": [4.09, 4.0, 2.86, 5.72, 2.86, 4.92]}}, {"form": 26, "energy, eV": {"r²SCAN": 3.76, "PBEsol": 3.55, "RPBE": 3.44}, "in r²SCAN": {"parts": [{"part": "Al vacancy", "site's multiplicity and symmetry": "4, mmm."}, "Al on Zr's site", "Al on Zr's site", "Al on Zr's site", {"part": "Zr on Al's site", "site's multiplicity and symmetry": "4, mmm."}], "the parts' distances from each other, from an antisite's lattice site": [2.86, 4.92, 2.86, 2.83, 5.72, 4.09, 2.86, 4.0, 2.86, 2.86], "other atoms far off any site, with that distance": [["Zr", 0.96]]}}, {"form": 27, "energy, eV": {"r²SCAN": 4.2, "PBEsol": 3.94, "RPBE": 3.74}, "in r²SCAN": {"parts": [{"part": "Al vacancy", "site's multiplicity and symmetry": "4, 4mm"}, "Al on Zr's site", "Al on Zr's site", "Al on Zr's site", {"part": "Zr on Al's site", "site's multiplicity and symmetry": "4, -4m2"}], "the parts' distances from each other, from an antisite's lattice site": [4.41, 2.83, 2.83, 2.93, 5.33, 5.33, 3.02, 4.0, 3.02, 5.01]}}, {"form": 28, "energy, eV": {"r²SCAN": 4.26, "PBEsol": 4.08, "RPBE": 3.89}, "in r²SCAN": {"parts": [{"part": "Al vacancy", "site's multiplicity and symmetry": "4, 4mm"}, "Al on Zr's site", "Al on Zr's site", "Al on Zr's site", {"part": "Zr on Al's site", "site's multiplicity and symmetry": "4, mmm."}], "the parts' distances from each other, from an antisite's lattice site": [5.07, 2.83, 2.83, 4.97, 5.72, 4.09, 2.86, 4.0, 4.92, 2.86], "other atoms far off any site, with that distance": [["Al", 0.71], ["Zr", 0.66]]}}, {"form": 29, "energy, eV": {"r²SCAN": 4.27, "PBEsol": 4.03, "RPBE": 3.84}, "in r²SCAN": {"parts": [{"part": "Al vacancy", "site's multiplicity and symmetry": "4, -4m2"}, "Al on Zr's site", "Al on Zr's site", "Al on Zr's site", {"part": "Zr on Al's site", "site's multiplicity and symmetry": "4, -4m2"}], "the parts' distances from each other, from an antisite's lattice site": [3.02, 3.02, 3.02, 2.83, 5.33, 5.33, 3.02, 4.0, 3.02, 5.01]}}, {"form": 30, "energy, eV": {"r²SCAN": 4.28, "PBEsol": 4.06, "RPBE": 3.88}, "in r²SCAN": {"parts": [{"part": "Al vacancy", "site's multiplicity and symmetry": "4, -4m2"}, "Al on Zr's site", "Al on Zr's site", "Al on Zr's site", {"part": "Zr on Al's site", "site's multiplicity and symmetry": "4, -4m2"}], "the parts' distances from each other, from an antisite's lattice site": [3.02, 3.02, 5.01, 2.83, 5.33, 4.0, 3.02, 5.33, 3.02, 3.02], "other atoms far off any site, with that distance": [["Zr", 0.73]]}}], "hops, with energies likewise": [{"hop": 1, "from form": 5, "to form": 4, "moves": ["Al goes 2.41 Å along about ⟨110⟩, from Zr's site to Al's site"], "saddle, eV": {"r²SCAN": 1.38, "PBEsol": 1.26, "RPBE": 1.23}}, {"hop": 2, "from form": 4, "to form": 14, "moves": ["Al goes 2.72 Å, from Al's site to Zr's site"], "saddle, eV": {"r²SCAN": 2.23, "PBEsol": 2.08, "RPBE": 2.0}}, {"hop": 3, "from form": 12, "to form": 4, "moves": ["Al goes 2.75 Å, from Zr's site to Al's site"], "saddle, eV": {"r²SCAN": 2.23, "PBEsol": 2.09, "RPBE": 2.02}}, {"hop": 4, "from form": 1, "to form": 15, "moves": ["Al goes 2.68 Å, from Al's site to Zr's site"], "saddle, eV": {"r²SCAN": 2.3, "PBEsol": 2.09, "RPBE": 2.0}}, {"hop": 5, "from form": 1, "to form": 1, "moves": ["Al goes 4.1 Å along about ⟨001⟩, from Al's site to Zr's site", "Al goes 2.69 Å along about ⟨1-10⟩, from Zr's site to Al's site"], "saddle, eV": {"r²SCAN": 2.16, "PBEsol": 2.3, "RPBE": 2.05}}, {"hop": 6, "from form": 5, "to form": 9, "moves": ["Al goes 2.95 Å, from Al's site to Al's site"], "saddle, eV": {"r²SCAN": 2.68, "PBEsol": 2.52, "RPBE": 2.41}}, {"hop": 7, "from form": 10, "to form": 5, "moves": ["Al goes 2.91 Å, from Al's site to Al's site"], "saddle, eV": {"r²SCAN": 2.82, "PBEsol": 2.66, "RPBE": 2.57}}, {"hop": 8, "from form": 11, "to form": 11, "moves": ["Al goes 2.93 Å along about ⟨110⟩, from Al's site to Al's site"], "saddle, eV": {"r²SCAN": 3.14, "PBEsol": 2.89, "RPBE": 2.78}}, {"hop": 9, "from form": 6, "to form": 4, "moves": ["Zr goes 2.86 Å, from Al's site to Zr's site", "Al goes 2.78 Å along about ⟨1-10⟩, from Zr's site to Al's site"], "saddle, eV": {"r²SCAN": 3.16, "PBEsol": 3.02, "RPBE": 2.89}}, {"hop": 10, "from form": 8, "to form": 2, "moves": ["Al goes 2.73 Å along about ⟨1-10⟩, from Zr's site to Al's site", "Zr goes 2.57 Å, from Al's site to Zr's site"], "saddle, eV": {"r²SCAN": 3.22, "PBEsol": 3.06, "RPBE": 2.96}, "note": "To within 0.15 Å, its saddle is also that of this hop in another orientation, and they share its rate in the diffusion."}, {"hop": 11, "from form": 19, "to form": 6, "moves": ["Al goes 2.93 Å, from Zr's site to Al's site"], "saddle, eV": {"r²SCAN": 3.37, "PBEsol": 3.21, "RPBE": 3.06}, "r²SCAN Vineyard prefactor from form 1, THz": 89.0}, {"hop": 12, "from form": 16, "to form": 1, "moves": ["Al goes 2.87 Å along about ⟨1-10⟩, from Zr's site to Al's site", "Zr goes 2.56 Å, from Al's site to Zr's site"], "saddle, eV": {"r²SCAN": 3.47, "PBEsol": 3.28, "RPBE": 3.1}, "r²SCAN Vineyard prefactor from form 1, THz": 200.0}, {"hop": 13, "from form": 8, "to form": 19, "moves": ["Al goes 2.99 Å, from Al's site to Zr's site"], "saddle, eV": {"r²SCAN": 3.48, "PBEsol": 3.32, "RPBE": 3.16}, "r²SCAN Vineyard prefactor from form 1, THz": 97.0}, {"hop": 14, "from form": 16, "to form": 7, "moves": ["Al goes 3.0 Å, from Al's site to Zr's site", "Al goes 2.85 Å, from Zr's site to Al's site"], "saddle, eV": {"r²SCAN": 3.44, "PBEsol": 3.36, "RPBE": 3.11}, "r²SCAN Vineyard prefactor from form 1, THz": 12.0}, {"hop": 15, "from form": 21, "to form": 11, "moves": ["Zr goes 2.92 Å, from Al's site to Zr's site"], "saddle, eV": {"r²SCAN": 4.07, "PBEsol": 3.84, "RPBE": 3.65}}, {"hop": 16, "from form": 18, "to form": 27, "moves": ["Al goes 2.38 Å along about ⟨1-10⟩, from Al's site to Zr's site"], "saddle, eV": {"r²SCAN": 4.2, "PBEsol": 3.92, "RPBE": 3.73}}, {"hop": 17, "from form": 24, "to form": 12, "moves": ["Zr goes 2.57 Å, from Al's site to Zr's site"], "saddle, eV": {"r²SCAN": 4.13, "PBEsol": 3.96, "RPBE": 3.81}}, {"hop": 18, "from form": 14, "to form": 20, "moves": ["Zr goes 2.92 Å, from Zr's site to Al's site"], "saddle, eV": {"r²SCAN": 4.24, "PBEsol": 4.02, "RPBE": 3.81}}, {"hop": 19, "from form": 29, "to form": 18, "moves": ["Al goes 2.68 Å, from Zr's site to Al's site"], "saddle, eV": {"r²SCAN": 4.35, "PBEsol": 4.06, "RPBE": 3.86}}, {"hop": 20, "from form": 9, "to form": 17, "moves": ["Zr goes 3.02 Å, from Zr's site to Al's site"], "saddle, eV": {"r²SCAN": 4.33, "PBEsol": 4.04, "RPBE": 3.82}}, {"hop": 21, "from form": 25, "to form": 13, "moves": ["Zr goes 2.67 Å, from Al's site to Zr's site"], "saddle, eV": {"r²SCAN": 4.25, "PBEsol": 4.04, "RPBE": 3.89}}, {"hop": 22, "from form": 13, "to form": 13, "moves": ["Al goes 3.99 Å along about ⟨010⟩, from Al's site to Al's site"], "saddle, eV": {"r²SCAN": 4.31, "PBEsol": 4.32, "RPBE": 4.07}}, {"hop": 23, "from form": 22, "to form": 27, "moves": ["Al goes 2.86 Å along about ⟨110⟩, from Al's site to Zr's site"], "saddle, eV": {"r²SCAN": 4.46, "PBEsol": 4.13, "RPBE": 3.93}}, {"hop": 24, "from form": 26, "to form": 28, "moves": ["Al goes 2.22 Å, from Al's site to Al's site", "Zr goes 1.23 Å, from off the sites to Al's site"], "saddle, eV": {"r²SCAN": 4.47, "PBEsol": 4.26, "RPBE": 4.07}}, {"hop": 25, "from form": 15, "to form": 22, "moves": ["Zr goes 2.92 Å, from Zr's site to Al's site"], "saddle, eV": {"r²SCAN": 4.46, "PBEsol": 4.2, "RPBE": 3.98}}, {"hop": 26, "from form": 23, "to form": 10, "moves": ["Zr goes 3.01 Å, from Al's site to Zr's site"], "saddle, eV": {"r²SCAN": 4.43, "PBEsol": 4.2, "RPBE": 4.05}}, {"hop": 27, "from form": 28, "to form": 25, "moves": ["Al goes 2.59 Å along about ⟨1-10⟩, from Zr's site to Al's site"], "saddle, eV": {"r²SCAN": 4.46, "PBEsol": 4.16, "RPBE": 3.98}}, {"hop": 28, "from form": 7, "to form": 18, "moves": ["Al goes 2.95 Å, from Al's site to Zr's site", "Al goes 2.94 Å, from Zr's site to Al's site", "Zr goes 2.66 Å, from Al's site to Al's site"], "saddle, eV": {"r²SCAN": 4.63, "PBEsol": 4.32, "RPBE": 4.12}}, {"hop": 29, "from form": 17, "to form": 30, "moves": ["Al goes 3.03 Å, from Al's site to Zr's site"], "saddle, eV": {"r²SCAN": 4.8, "PBEsol": 4.51, "RPBE": 4.29}}, {"hop": 30, "from form": 20, "to form": 29, "moves": ["Al goes 3.13 Å, from Al's site to Zr's site"], "saddle, eV": {"r²SCAN": 4.82, "PBEsol": 4.49, "RPBE": 4.26}, "r²SCAN Vineyard prefactor from form 1, THz": 1000.0}, {"hop": 31, "from form": 30, "to form": 21, "moves": ["Al goes 3.09 Å, from Zr's site to Al's site"], "saddle, eV": {"r²SCAN": 4.9, "PBEsol": 4.56, "RPBE": 4.35}, "r²SCAN Vineyard prefactor from form 1, THz": 1700.0}, {"hop": 32, "from form": 26, "to form": 23, "moves": ["Al goes 3.07 Å, from Zr's site to Al's site"], "saddle, eV": {"r²SCAN": 4.8, "PBEsol": 4.55, "RPBE": 4.37}, "r²SCAN Vineyard prefactor from form 1, THz": 2100.0}, {"hop": 33, "from form": 26, "to form": 24, "moves": ["Al goes 2.85 Å, from Al's site to Al's site", "Al goes 2.75 Å along about ⟨1-10⟩, from Zr's site to Al's site", "Zr goes 1.35 Å, from off the sites to Al's site"], "saddle, eV": {"r²SCAN": 5.09, "PBEsol": 4.83, "RPBE": 4.61}}], "directions": {"in the basal plane": {"the hops in one period of r²SCAN's route, each in some orientation and sense": [12, 5, 12, 14, 14, 12, 5, 12, 14, 14], "limiting hop": {"r²SCAN": 12, "PBEsol": 13, "RPBE": 14}, "migration barrier, eV": {"r²SCAN": 3.47, "PBEsol": 3.32, "RPBE": 3.11, "spread": "0.36 eV, or 11% of their mean size"}, "activation energy, with its formation, eV": {"r²SCAN": 7.11, "PBEsol": 6.7, "RPBE": 6.29, "spread": "0.81 eV, or 12% of their mean size"}, "r²SCAN migration volume": 3.5, "rates": {"r²SCAN unstable mode, i THz": 2.7, "r²SCAN Vineyard prefactor from form 1, in the fixed cell, THz": 200.0, "prefactor with thermal expansion, as used, THz": 520.0, "prefactor in a method with another limiting hop or lowest form, from r²SCAN's vibrations of those, with thermal expansion, as used, THz": {"PBEsol": 560.0, "RPBE": 400.0}, "log10 of the passages over one such saddle each way, per second, over the number of defects in the lowest form": {"100 °C": {"r²SCAN": -32.2, "PBEsol": -30.1, "RPBE": -27.4, "spread": 4.8}, "300 °C": {"r²SCAN": -15.8, "PBEsol": -14.5, "RPBE": -12.8, "spread": 3.0}, "400 °C": {"r²SCAN": -11.3, "PBEsol": -10.1, "RPBE": -8.7, "spread": 2.6}}}, "log10 of the defect's own diffusion coefficient at 300 °C, in cm²/s": {"r²SCAN": -31.4, "PBEsol": -30.0, "RPBE": -28.5}, "limiting saddle, in r²SCAN": {"moving atoms": [{"element": "Al", "off the straight line": 0.12, "neighbours": {"Al": "3 at 2.76, 1 at 2.84, 1 at 2.86, 1 at 2.90, 1 at 2.94, 1 at 2.96, 1 at 3.07, 1 at 3.11, 1 at 3.17", "Zr": "1 at 2.92"}, "Bader charge": 0.03, "Bader volume": 17.3}, {"element": "Zr", "off the straight line": 0.04, "neighbours": {"Al": "2 at 2.73, 1 at 2.76, 1 at 2.79, 1 at 2.92, 1 at 2.94, 1 at 3.07", "Zr": "1 at 3.27"}, "Bader charge": 0.79, "Bader volume": 19.4}], "structure": {"elements, in order": "Al151Zr48", "positions": [[-8.0951, 10.011, -8.5549], [-0.0835, 1.8781, 0.0726], [-8.0065, 10.0069, -4.3082], [-11.9933, 12.1081, -2.183], [-10.0322, 10.0553, -2.1353], [-10.0124, 10.0163, 2.1463], [-2.0252, 3.89, 0.0395], [-3.9952, 5.9864, -0.0006], [-9.9989, 12.067, -4.2236], [-14.0213, 16.0011, -4.2913], [-13.9966, 14.0057, -2.1283], [-14.0031, 14.0042, 2.1521], [-8.0418, 13.9691, -8.5855], [-0.0192, 5.9639, 0.0203], [-7.99, 14.0128, -4.2966], [-10.0028, 15.9953, -4.2936], [-10.0141, 14.0015, -2.134], [-10.0055, 14.0063, 2.1507], [-5.9971, 7.9979, -0.0069], [-8.0023, 10.0202, -0.0133], [-6.0075, 8.011, 4.3021], [-8.0, 10.0041, 4.2922], [-8.0164, 8.0093, 6.4645], [-8.0969, 8.1015, -6.4813], [-4.0057, 10.0044, -8.6174], [-6.0286, 11.9869, -8.6028], [-4.0009, 10.0022, -4.3018], [-6.0048, 12.0075, -4.3154], [-5.9906, 9.9988, -2.172], [-5.9999, 10.0101, 2.1657], [-2.0026, 7.993, 0.0015], [-4.0001, 10.0056, 0.0022], [-12.0074, 17.9986, -4.3094], [-14.0107, 20.0105, -4.3073], [-14.0177, 18.0159, -2.1703], [-3.9997, 8.0003, -6.4379], [0.0076, 10.0075, -8.6182], [-2.0004, 12.0039, -8.6146], [0.0032, 10.002, -4.3023], [-1.998, 12.0065, -4.3033], [-1.9995, 10.0026, -2.1665], [-12.0064, 20.0074, -6.4411], [-8.0104, 17.9955, -8.6156], [-0.0023, 9.9996, 0.0024], [-8.0059, 18.009, -4.3112], [-10.0037, 20.008, -4.3065], [-9.9973, 18.0124, -2.1698], [0.0037, 8.0013, -6.4364], [4.0737, 9.9984, -8.5763], [2.0484, 11.9869, -8.6126], [4.0196, 10.0044, -4.31], [2.0135, 12.0022, -4.3201], [1.9926, 9.9912, -2.1836], [-8.0075, 20.0085, -6.4442], [8.0847, 9.9498, -8.7433], [5.9747, 12.0174, -8.7134], [-1.9705, 19.9838, -12.6712], [-4.0713, 22.0833, -12.7496], [-3.9638, 20.0583, -10.7151], [-3.9921, 20.0178, -6.4662], [-10.0633, 12.0189, -0.0485], [-12.0055, 13.9554, -0.0381], [-9.9957, 12.0153, 4.2925], [-12.0007, 14.0163, 4.3011], [-12.01, 11.9856, 6.388], [-12.0192, 14.0177, -4.3021], [-5.9949, 12.0173, 0.004], [-8.0043, 14.011, -0.0043], [-6.0072, 12.0065, 4.3088], [-8.0066, 14.0062, 4.3125], [-8.0207, 11.9954, 6.4659], [-8.0535, 11.9452, -6.445], [-4.0089, 13.9994, -8.6101], [-6.0169, 15.9967, -8.6134], [-3.9963, 14.0139, -4.3017], [-5.9947, 16.0095, -4.3095], [-5.9883, 14.025, -2.1579], [-6.0018, 14.0186, 2.1788], [-2.0003, 12.0097, -0.0013], [-3.9893, 14.0256, -0.0007], [-12.0088, 22.0116, -4.3043], [-14.0115, 24.0144, -4.3008], [-14.0109, 22.008, -2.1691], [-3.9996, 12.0093, -6.439], [0.0116, 13.9936, -8.6099], [-1.9957, 15.9988, -8.6094], [0.0036, 14.009, -4.3073], [-1.9976, 16.0029, -4.3201], [-2.0014, 14.0121, -2.1697], [-12.0073, 24.0251, -6.4377], [-8.0123, 22.0169, -8.6073], [-0.0091, 14.0215, -0.0036], [-8.0087, 22.009, -4.3141], [-10.0038, 24.0162, -4.3023], [-10.0038, 22.006, -2.1685], [0.0109, 12.0042, -6.439], [4.0138, 14.005, -8.6216], [2.0053, 15.9974, -8.6155], [3.9714, 14.0393, -4.2932], [1.9949, 16.0147, -4.3122], [1.9913, 14.0211, -2.1671], [-8.0081, 24.023, -6.4423], [-14.0034, 16.0139, -0.0022], [-16.0398, 18.0306, 0.0086], [-4.0012, 6.0031, -4.3092], [-6.0104, 8.0018, -4.322], [-6.0045, 6.0036, -2.169], [-6.0037, 6.0028, 2.1506], [-10.006, 16.0049, -0.0037], [-12.0018, 18.0119, 0.0027], [0.0, 5.9997, -4.299], [-1.9984, 7.9986, -4.3018], [-1.9985, 5.9915, -2.1569], [-12.0154, 15.9676, -6.434], [-5.9819, 16.0376, 0.009], [-7.9831, 18.0247, 0.0045], [3.9956, 6.0166, -4.3125], [2.0091, 7.9978, -4.3145], [1.9929, 5.9939, -2.1522], [-8.0157, 15.9867, -6.4432], [-3.9949, 18.015, -8.6249], [-5.9983, 20.0174, -8.6219], [-3.9989, 18.0087, -4.3205], [-6.0055, 20.008, -4.3172], [-5.9935, 18.0186, -2.1591], [4.0997, 8.1033, -6.4785], [-1.9966, 16.0797, 0.0074], [-3.9767, 18.111, 0.0637], [-2.0108, 16.0238, -12.9397], [-3.9806, 18.0355, -12.9449], [-4.0183, 15.9998, -10.7938], [-4.0039, 16.0034, -6.4448], [-0.004, 18.0205, -8.6251], [-1.9994, 20.0772, -8.6576], [0.0029, 18.0038, -4.3314], [-2.0009, 20.002, -4.339], [-1.9883, 18.0221, -2.1914], [-2.0, 18.1368, -15.0852], [-8.0294, 26.0395, -8.6069], [0.0109, 18.0695, 0.018], [2.009, 16.0125, -12.931], [0.0246, 17.9615, -12.9019], [0.0172, 15.9943, -10.7862], [0.0089, 15.999, -6.4481], [-3.943, 22.0201, -8.6502], [-6.0016, 24.014, -8.6118], [-4.0109, 22.0122, -4.327], [-6.0039, 24.01, -4.3176], [-5.9984, 22.0049, -2.179], [4.1203, 11.8961, -6.4482], [-10.1623, 10.1779, -6.2388], [-9.9867, 9.9983, 6.4905], [-4.0309, 3.9905, 2.0646], [-3.9992, 4.0081, -2.0702], [-0.0191, 3.9802, -2.0263], [-8.0089, 8.0142, 2.0152], [-7.9947, 8.0035, -2.0429], [-5.9767, 10.0029, -6.5684], [-16.0159, 20.0121, -2.0457], [-4.0014, 7.9958, 2.0372], [-3.9956, 7.9945, -2.0377], [-1.9972, 10.0051, -6.5722], [-12.0073, 20.0055, -2.0428], [-10.0096, 17.9944, -6.5745], [-0.0072, 7.99, -2.0315], [1.9933, 10.0002, -6.5727], [-8.0029, 20.0088, -2.0534], [7.0216, 10.9023, -6.4192], [-4.014, 20.0009, -2.1061], [-12.0016, 12.012, 2.0712], [-10.0393, 13.9537, -6.5308], [-7.9982, 12.0107, 2.034], [-7.9666, 12.0143, -2.0425], [-6.0107, 13.9972, -6.5733], [-6.0241, 13.9881, -10.6349], [-4.0002, 12.0161, 2.0396], [-4.0002, 12.0113, -2.0366], [-1.9966, 14.004, -6.5754], [-2.0035, 14.0077, -10.6486], [-10.0077, 22.0178, -6.574], [0.0022, 12.0073, -2.0383], [2.0274, 13.9842, -6.5759], [2.009, 13.9901, -10.6521], [-16.0119, 16.0152, 2.0292], [-16.0263, 16.0311, -2.021], [-12.0035, 16.0105, 2.0415], [-12.0062, 16.0355, -2.0355], [-7.9995, 16.0133, 2.0337], [-7.9849, 16.0271, -2.0255], [-5.9997, 18.0116, -6.5939], [-6.0052, 18.0064, -10.6611], [-3.9996, 16.0116, 2.0396], [-3.9852, 16.0277, -2.0386], [-1.9971, 18.0031, -6.5868], [-1.9938, 17.9725, -10.6497], [-10.0167, 26.0188, -6.5706], [-0.0073, 16.0064, -2.058], [-6.0085, 22.0128, -6.5769], [-6.0407, 22.0163, -10.6417]]}}}, "along c": {"the hops in one period of r²SCAN's route, each in some orientation and sense": [30, 19, 16, 23, 25, 4, 12, 14, 28, 19, 30, 18, 2, 1, 7, 26, 32, 24, 27, 21, 22, 21, 27, 24, 32, 26, 7, 1, 2, 18], "limiting hop": {"r²SCAN": 30, "PBEsol": 32, "RPBE": 32}, "migration barrier, eV": {"r²SCAN": 4.82, "PBEsol": 4.55, "RPBE": 4.37, "spread": "0.45 eV, or 10% of their mean size"}, "activation energy, with its formation, eV": {"r²SCAN": 8.45, "PBEsol": 7.93, "RPBE": 7.55, "spread": "0.90 eV, or 11% of their mean size"}, "r²SCAN migration volume": 11.3, "rates": {"r²SCAN unstable mode, i THz": 3.6, "r²SCAN Vineyard prefactor from form 1, in the fixed cell, THz": 1000.0, "prefactor with thermal expansion, as used, THz": 23000.0, "prefactor in a method with another limiting hop or lowest form, from r²SCAN's vibrations of those, with thermal expansion, as used, THz": {"PBEsol": 16000.0, "RPBE": 16000.0}, "log10 of the passages over one such saddle each way, per second, over the number of defects in the lowest form": {"100 °C": {"r²SCAN": -48.7}, "300 °C": {"r²SCAN": -26.0}, "400 °C": {"r²SCAN": -19.7}}}, "doubts": ["Some of these results are doubtful; see the notes after them."], "limiting saddle, in r²SCAN": {"moving atoms": [{"element": "Al", "off the straight line": 0.12, "neighbours": {"Al": "1 at 2.46, 1 at 2.61, 1 at 2.66, 1 at 3.02", "Zr": "1 at 2.70, 1 at 3.19"}}], "structure": {"elements, in order": "Al151Zr48", "positions": [[-8.0742, 10.0165, -8.5561], [0.007, 1.9752, 0.0636], [-7.9696, 9.9897, -4.3047], [-11.0934, 11.8356, -2.9025], [-9.9123, 9.8411, -2.0818], [-10.0184, 10.0097, 2.1226], [-1.9331, 3.9813, 0.0501], [-3.966, 5.9853, 0.0088], [-9.8343, 13.9726, -6.4263], [-13.9958, 15.9929, -4.3054], [-13.894, 13.9067, -2.2089], [-13.9887, 13.9983, 2.1509], [-8.0777, 13.9845, -8.5739], [-0.0005, 5.9442, 0.0555], [-8.0378, 14.0003, -4.2968], [-9.9423, 16.1331, -4.3299], [-10.0253, 14.0662, -2.0787], [-10.0215, 13.9971, 2.1374], [-5.9903, 7.9912, 0.0047], [-8.0028, 9.9962, -0.0162], [-6.0027, 8.0034, 4.3067], [-8.0082, 10.0055, 4.2936], [-8.0142, 8.0193, 6.4659], [-8.0215, 8.0309, -6.4711], [-4.0097, 10.0124, -8.6211], [-6.046, 11.9971, -8.5855], [-4.0, 10.0007, -4.2952], [-6.0343, 12.0023, -4.3099], [-5.9912, 9.9879, -2.1699], [-6.0059, 10.0046, 2.1702], [-1.9833, 7.9924, 0.0087], [-4.002, 10.0041, -0.0015], [-12.0187, 18.0161, -4.3369], [-14.0168, 20.0231, -4.3086], [-14.0277, 18.0215, -2.1867], [-3.9961, 7.9931, -6.4433], [-0.0035, 10.012, -8.6134], [-2.0096, 12.008, -8.6111], [-0.0083, 10.003, -4.3038], [-2.0077, 12.008, -4.3033], [-1.9989, 10.0036, -2.1684], [-12.0148, 20.0226, -6.449], [-8.008, 17.9976, -8.6109], [0.0059, 10.017, -0.0122], [-7.9714, 18.048, -4.3156], [-10.001, 20.0276, -4.3053], [-9.9845, 18.0419, -2.1861], [-0.0067, 8.0059, -6.4393], [4.0076, 10.0076, -8.6091], [1.9982, 12.0063, -8.6035], [4.0069, 9.9935, -4.287], [1.992, 12.0053, -4.3054], [1.9954, 9.9981, -2.1742], [-7.9853, 20.0318, -6.4543], [8.0885, 10.0251, -8.5409], [6.0393, 11.9974, -8.5835], [-2.0691, 19.8713, -13.0077], [-3.9993, 22.001, -12.9078], [-3.9408, 20.0851, -10.7758], [-3.9835, 20.0246, -6.4751], [-10.0677, 12.0059, -0.0635], [-12.0135, 13.9792, -0.0506], [-10.0045, 12.004, 4.2831], [-12.0036, 14.0061, 4.2973], [-11.9801, 12.0066, 6.4511], [-11.9108, 11.9954, -6.5013], [-6.0094, 11.9969, -0.0162], [-8.0111, 13.9954, -0.0274], [-6.0144, 12.005, 4.2997], [-8.0164, 13.9976, 4.2963], [-8.0321, 12.0013, 6.4596], [-8.0384, 11.9372, -6.443], [-4.0222, 13.9977, -8.6047], [-6.0273, 15.9946, -8.5999], [-4.0145, 14.0123, -4.2976], [-6.0112, 16.0243, -4.3079], [-6.0015, 14.0128, -2.1728], [-6.0115, 14.0005, 2.1611], [-2.0042, 12.0122, -0.005], [-4.0034, 14.0099, -0.0047], [-12.0133, 22.0115, -4.3058], [-14.0209, 24.0026, -4.3044], [-14.0181, 22.0117, -2.1684], [-4.0075, 12.0084, -6.4384], [-0.0063, 14.0049, -8.6088], [-2.0154, 16.0, -8.6136], [-0.0055, 14.01, -4.3015], [-2.004, 16.0145, -4.3044], [-2.0008, 14.0117, -2.1697], [-12.0148, 24.0059, -6.4435], [-8.0037, 22.014, -8.6137], [-0.0018, 14.0132, -0.0052], [-7.9915, 22.017, -4.3098], [-10.0035, 24.0063, -4.3036], [-10.0062, 22.0151, -2.1639], [-0.0079, 12.0058, -6.439], [4.0138, 13.9956, -8.6041], [2.0061, 15.9901, -8.6053], [4.001, 14.0093, -4.2745], [1.9867, 16.0097, -4.2978], [1.9949, 14.0159, -2.1683], [-7.9922, 24.0055, -6.4519], [-13.9995, 15.9913, -0.0195], [-16.0255, 18.0196, -0.0009], [-3.9875, 5.9898, -4.3056], [-5.9944, 7.9848, -4.3153], [-5.9755, 5.9756, -2.1701], [-6.0061, 6.0139, 2.1935], [-10.0134, 16.0145, -0.0113], [-12.0103, 18.0143, -0.0043], [-0.001, 5.9975, -4.3101], [-1.9991, 7.9971, -4.307], [-1.9892, 5.9865, -2.1611], [-11.9267, 15.9663, -6.4955], [-5.9998, 16.0145, -0.0068], [-7.9984, 18.0151, -0.006], [3.9826, 5.9814, -4.3055], [1.9901, 7.9988, -4.305], [1.9861, 5.9895, -2.1435], [-8.0215, 16.0325, -6.4535], [-3.9945, 18.0181, -8.6312], [-5.9841, 20.0213, -8.6277], [-3.9928, 18.0174, -4.3042], [-5.981, 20.0289, -4.3063], [-5.9888, 18.0257, -2.1587], [3.9894, 7.9901, -6.4547], [-1.9891, 16.0216, 0.0081], [-3.986, 18.0199, 0.0094], [-2.0162, 16.0035, -12.9371], [-4.0488, 17.9677, -12.9191], [-4.0214, 15.9949, -10.7703], [-4.0107, 16.0076, -6.4366], [-0.01, 17.9833, -8.618], [-2.0017, 20.0548, -8.6861], [-0.0047, 18.0095, -4.3104], [-2.0021, 20.0086, -4.3178], [-1.991, 18.0254, -2.1512], [-1.9707, 18.027, -15.1095], [-8.0165, 26.0333, -8.6061], [0.0012, 18.1, 0.0735], [2.0248, 15.9786, -12.9317], [0.0216, 17.9487, -12.9316], [0.0026, 15.9791, -10.7902], [-0.0093, 16.003, -6.433], [-3.9476, 22.02, -8.6853], [-5.9878, 24.0018, -8.6333], [-3.9897, 22.0101, -4.3117], [-5.9835, 23.999, -4.3045], [-5.9903, 22.0116, -2.1689], [3.9859, 11.9917, -6.3969], [-9.9595, 10.0221, -6.2765], [-10.0057, 10.0062, 6.5294], [-4.0483, 3.9964, 2.0392], [-3.9827, 3.9826, -2.0411], [-0.0047, 4.0039, -2.0846], [-8.0142, 8.0069, 2.0244], [-7.9633, 7.9437, -2.0476], [-5.9633, 9.987, -6.5712], [-16.0202, 20.0229, -2.044], [-4.0037, 8.0167, 2.0276], [-3.979, 7.9845, -2.0229], [-2.0098, 10.0052, -6.5726], [-12.0137, 20.0178, -2.0429], [-9.9862, 18.0797, -6.5849], [-0.0027, 8.0009, -2.0424], [1.9927, 10.0, -6.5733], [-7.9917, 20.0276, -2.0366], [5.9636, 9.9779, -6.5676], [-3.9834, 20.027, -2.03], [-12.0038, 12.0069, 2.0231], [-11.8171, 13.9655, -4.393], [-8.0108, 12.0028, 2.015], [-8.0157, 11.9832, -2.0623], [-6.0183, 14.0049, -6.5552], [-6.0251, 13.9884, -10.6467], [-4.0138, 12.0061, 2.0332], [-4.0032, 12.007, -2.0394], [-2.0144, 14.0072, -6.5689], [-2.0154, 14.0032, -10.6505], [-10.0055, 22.0151, -6.5745], [-0.0006, 12.0089, -2.044], [1.9942, 14.0079, -6.567], [2.0127, 13.995, -10.6451], [-15.9913, 15.9901, 2.0232], [-16.0249, 16.0186, -2.0263], [-12.0039, 16.0127, 2.0427], [-12.0078, 16.0723, -2.0498], [-8.0223, 15.9916, 2.0169], [-7.9755, 16.0411, -2.0393], [-5.9831, 18.0307, -6.5818], [-6.0166, 17.9949, -10.6432], [-4.0127, 15.9947, 2.0349], [-3.9862, 16.0246, -2.0309], [-2.0041, 18.0053, -6.5799], [-2.0112, 17.9799, -10.6809], [-10.0014, 25.9827, -6.5632], [-0.0063, 16.0172, -2.0441], [-5.9919, 22.0152, -6.5802], [-6.0312, 22.0045, -10.6487]]}}, "notes_on_the_results": {"doubts": ["Hop 32's Vineyard prefactor from form 1 is 2100 THz, about a hundredfold or more from our hops' median. With thermal expansion, as used, that hop's prefactor from that form is 16000 THz. We haven't tested whether the harmonic approximation holds there, so the rates or diffusion that rest on it, in r²SCAN, PBEsol and RPBE, may be far off."]}}}, "for reference, copper's vacancy, calculated alike": {"migration barrier, eV": {"r²SCAN": 0.81, "PBEsol": 0.82, "RPBE": 0.69}, "activation energy, with its formation, eV": {"r²SCAN": 1.96, "PBEsol": 2.07, "RPBE": 1.68}}, "doubts": ["Some of these results are doubtful; see the notes after them."], "notes_on_the_results": {"doubts": ["The potential's search left paths untried or unsettled that might be lower along c."]}, "run_times": ["r²SCAN relaxation of the crystal, and its stresses in each functional, in our DFT code (8 atoms): 140 s on 16 vCPUs (AMD EPYC).", "r²SCAN relaxation in our DFT code, 9 runs (127 to 128 atoms): 16 to 122 s each on 16 vCPUs (AMD EPYC).", "r²SCAN single point, with a search for lower electronic states, in our DFT code, 17 runs (128 to 199 atoms): 191 to 1,063 s each on 16 vCPUs (AMD EPYC, Intel Xeon, Intel Xeon Platinum 8259CL).", "PBEsol single point, with a search for lower electronic states, in our DFT code, 11 runs (127 to 128 atoms): 12 to 19 s each on one H200.", "RPBE single point, with a search for lower electronic states, in our DFT code, 11 runs (127 to 128 atoms): 12 to 18 s each on one H200.", "r²SCAN vibrations in our DFT code, 4 runs (127 to 128 atoms): 14 to 595 s each on one H200.", "search for forms and paths on a learned potential, 2 runs (127 to 199 atoms): 1,919 to 10,329 s each on 16 vCPUs (AMD EPYC, Intel Xeon).", "r²SCAN single points on proposed structures in our DFT code, 9 runs (127 atoms): 113 to 222 s each on 16 vCPUs (AMD EPYC).", "r²SCAN climbing-image elastic band in our DFT code, 6 runs (127 atoms): 16 to 34 s each on one H200.", "r²SCAN relaxation in our DFT code (127 atoms): 8 s on one H200.", "r²SCAN single point, with a search for lower electronic states, in our DFT code, 9 runs (127 atoms): 16 to 23 s each on one H200.", "r²SCAN single point, with a search for lower electronic states, in our DFT code, 49 runs (127 to 200 atoms): 19 to 41 s each on one H100.", "search for forms and paths on a learned potential, 2 runs (127 to 199 atoms): 4,669 to 5,208 s each on 32 vCPUs (AMD EPYC).", "r²SCAN single points on proposed structures in our DFT code, 21 runs (127 to 199 atoms): 10 to 30 s each on one H100.", "r²SCAN relaxation in our DFT code, 57 runs (127 to 200 atoms): 8 to 19 s each on one H100.", "r²SCAN climbing-image elastic band in our DFT code, 57 runs (127 to 199 atoms): 20 to 56 s each on one H100.", "PBEsol single point, with a search for lower electronic states, in our DFT code, 49 runs (199 to 200 atoms): 12 to 32 s each on one H100.", "RPBE single point, with a search for lower electronic states, in our DFT code, 48 runs (199 to 200 atoms): 13 to 36 s each on one H100.", "r²SCAN vibrations in our DFT code, 2 runs (200 atoms): 17 to 19 s each on one H100.", "r²SCAN vibrations, for some of the atoms, in our DFT code, 72 runs (199 atoms): 92 to 159 s each on one H100.", "PBEsol single point, with a search for lower electronic states, in our DFT code, 15 runs (199 atoms): 140 to 670 s each on 16 vCPUs (AMD EPYC, Intel Xeon, Intel Xeon Platinum 8488C).", "RPBE single point, with a search for lower electronic states, in our DFT code, 16 runs (199 atoms): 162 to 796 s each on 16 vCPUs (AMD EPYC, Intel Xeon)."]}